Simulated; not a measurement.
{"film": "amorphous In–Zn oxide (In:Zn = 1:3)", "defect": "one added F", "series": "Added F atoms in amorphous In–Zn oxide (In:Zn = 1:3), from site to site", "method": "Plane-wave PAW DFT in our DFT code, at the one k-point (¼, ¼, ¼) and at the film's own fixed lattice. r²SCAN found the structures, with the middle of a smooth cutoff at 330 eV in the searches and then at 540 eV. HSE06, DD-PBE0 and HISS are single points at those structures, at 510 eV. DD-PBE0 has 1/ε∞ = 0.252 of exact exchange, by the film's calculated ε∞, and HISS is a double range-separated hybrid. An even number of electrons was relaxed without spin, and then tested for a lower magnetic state in r²SCAN, but not in the hybrids. \"HSE06, relaxed\" is no single point, but has each structure converged again in HSE06. At each charge DFT relaxed starting structures about the site. Where a first round of those gave a form of the wanted sort, with an even number of electrons, a learned potential proposed more. The lowest form of that sort was taken, which needn't be the lowest in the cell. Where hops were searched, it then settled, step by step, into any lower minimum that it reaches with its charge kept, either over less than 0.2 eV or, if that minimum is no hop away, by a way no higher than its lowest hop. The film wasn't annealed about it. Only the ion F⁻ was searched, between the film's atoms or in the place of an O that it pushes out. The first starts lay within about 3.5 Å of the chosen O, and were followed wherever they relaxed to. A hop moves the defect by over 1.5 Å, or changes which anions are bonded to each other. It keeps its charge all the way, and in r²SCAN has a barrier back of at least 0.15 eV. Ways on which the charge leaves for a band weren't aimed at, and don't count. A move of under 2.5 Å counts only if the ion both loses a metal and gains one. Changing places with an O was hardly searched. A hop may only cross the void that it's in, and leaving that can take several times as much, so the lowest doesn't show how mobile it is. A hop's barrier is r²SCAN's highest saddle over the start, with no zero-point energy or correction for images. Where it has several, those within 0.1 eV of that one were tested too, and some lower ones, as where its prefactor is large. Its rate adds the waiting time over any of them that lengthens the wait by a quarter or more in some method. An untested one may still be the slowest. A rate is along that one way, and counts no time in any minimum but the start. A hop's end may fall further. A single hop may be undone, so these aren't the activation energies of diffusion. Climbing-image nudged elastic bands (NEBs) ran towards the likeliest neighbouring minima. A saddle was sought at each hump, and any that converged was relaxed down both sides, until saddles, or NEBs with no hump, joined the two ends, or a few rounds had run. The lowest hops found are given, with each sort of end in turn. Rates are from harmonic transition-state theory with quantum modes and no thermal expansion, times Skodje and Truhlar's tunnelling factor for a parabolic barrier. A prefactor is one saddle's rate divided by exp(−barrier/kT), so it includes the zero-point energy, which the barrier leaves out. Every method's rate has r²SCAN's prefactor, in which any other mode within 15 cm⁻¹ of zero counts as 15. The modes are the whole cell's, at the lower cutoff. Structures and charges are r²SCAN's. A way that was still unjoined after a few rounds of NEBs was dropped, unless those put it under every joined hop, in which case more were run. In, Ga and Zn count as bonded to O, F or N within 2.65, 2.35 and 2.5 Å, and to Cl within 0.35 more. Two anions are bonded within 2.1 Å, or 2.3 with Cl. A metal's count of O leaves out an added O₂. Its bond to O is broken or made if it passes that length by 0.15 Å on both sides.", "film's_making": "The film is modelled by 7 cubic, periodic and stoichiometric cells of 153 atoms, with no surface and no hydrogen of their own. A learned potential cooled each from a melt, at 30 K/ps from 1,900 to 700 K, at no pressure. Most compositions were cooled more slowly, but those like this one then tend to crystallise. 3 more of this film's cells were dropped for beginning to crystallise. r²SCAN relaxed the cells to zero pressure, though a cube keeps a shear stress of about 1 GPa, and aged them: it put a vacancy (neutral, and +2) or a proton at each O, or a hydride beside each metal atom, relaxed, undid that and relaxed again, and kept any form that was over 0.04 eV lower with no O–O or metal–metal bond. A wider search can still find lower ones. A sputtered or ALD film isn't made so, and its structure may differ.", "known_errors": "At 14 sites of seven such defects in two compositions, r²SCAN's search was repeated with about twice the starts and paths. Two, of F and Cl in an O's place, found lower starts and hadn't ended. Of the others' 14 lowest barriers, eight stayed within 0.05 eV, and six fell, by 3 to 23%, so a lower hop is often missed. Converged again in cells four times as large, in r²SCAN at the lower cutoff, 13 barriers moved by 0.06 eV (root mean square; 4% of their mean), and one of them by about 20%. Another, which moves 26 atoms, didn't converge there. At the same structures, 94 r²SCAN barriers, none of them O₂'s, differed in VASP by 0.05 eV (root mean square; 4% of their mean), and the oxide ion's by 9%. Against the RPA at the same structures, 131 barriers of F, Cl, N₂ and the oxide ion differed by 8% in r²SCAN, 4% in HSE06, 5% in DD-PBE0 and 14% in HISS (root mean squares, over their mean of 1.3 eV). These defects' prefactors weren't tested, and nor was the harmonic approximation.", "lab_check": "We know of no measured barrier or rate that is surely this defect's, so these values are unchecked.", "cell": {"atoms": "In18 Zn54 O81", "side_Å": 12.42, "film's_density_g/cm³": 6.03}, "site": "cell 7, site 131, an O that was chosen at random, apart from its cell's others", "charges": [{"charge": "−1", "start": {"it_is": "a fluoride ion", "its_anions": [{"atom": "F", "its_metals_(and_how_many_O_each_has)": "In at 2.27 Å (5 O), Zn at 2.31 Å (3 O), Zn at 2.34 Å (4 O), In at 2.39 Å (5 O)", "Bader_charge_e": -0.82}]}, "search": "21 relaxations at neighbouring places, 26 NEBs and 27 saddles, some of which may be the same", "hops": [{"hop": "F moves to another place", "its_move_Å": 3.03, "its_metals": {"kept": "Zn", "lost": "In2Zn", "gained": "Zn2"}, "saddles_on_the_way": 1, "film's_change": {"furthest_move": "F by 3.03 Å", "move_over_0.5_Å": "1 F, 5 O and 2 Zn", "bonds_broken": "1 In–O and 3 Zn–O", "bonds_made": "1 In–O and 3 Zn–O"}, "saddle": {"its_unstable_mode_moves_most": "F", "its_anions": [{"atom": "F", "its_metals_(and_how_many_O_each_has)": "Zn at 2.04 Å (3 O), In at 2.20 Å (5 O), Zn at 2.38 Å (4 O), Zn at 2.42 Å (4 O)", "Bader_charge_e": -0.81}], "atoms_within_3.5_Å_of_the_moving_F_xyz": "F 0.00 0.00 0.00; Zn -0.96 1.41 -1.12; In -1.54 -0.88 1.30; Zn 1.21 1.26 1.62; Zn 2.06 0.54 -1.15; O 0.36 0.77 -2.33; O -2.11 1.31 0.51; O -0.10 -2.39 0.90; O 2.48 0.02 0.71; O -0.14 0.15 2.68; In 2.01 -2.06 0.79; In -0.25 -3.24 -1.06; O 0.87 3.14 1.10; Zn -0.34 -0.71 -3.38", "imaginary_wavenumber_cm⁻¹": 93}, "end": {"it_is": "a fluoride ion", "its_anions": [{"atom": "F", "its_metals_(and_how_many_O_each_has)": "Zn at 1.92 Å (3 O), Zn at 2.03 Å (4 O), Zn at 2.05 Å (3 O)", "Bader_charge_e": -0.8}]}, "end_over_the_start_eV": {"r²SCAN": 0.6, "HSE06": 0.5, "DD-PBE0": 0.5, "HISS": 0.41, "HSE06, relaxed": 0.5}, "barrier_eV": {"r²SCAN": 0.87, "HSE06": 0.85, "DD-PBE0": 0.85, "HISS": 0.87, "HSE06, relaxed": 0.85}, "barrier's_range_across_methods": {"eV": 0.02, "percent_of_their_mean": 2}, "zero-point_change_eV": 0.0, "rates": {"100 °C": {"prefactor_THz": 3.9, "log10_of_the_rate_per_second": {"r²SCAN": 0.9, "HSE06": 1.2, "DD-PBE0": 1.1, "HISS": 0.9, "HSE06, relaxed": 1.1}, "range_in_decades": 0.3}, "250 °C": {"prefactor_THz": 4.0, "log10_of_the_rate_per_second": {"r²SCAN": 4.2, "HSE06": 4.4, "DD-PBE0": 4.4, "HISS": 4.2, "HSE06, relaxed": 4.4}, "range_in_decades": 0.2}, "400 °C": {"prefactor_THz": 4.1, "log10_of_the_rate_per_second": {"r²SCAN": 6.1, "HSE06": 6.3, "DD-PBE0": 6.3, "HISS": 6.1, "HSE06, relaxed": 6.3}, "range_in_decades": 0.2}}}, {"hop": "F moves to another place", "its_move_Å": 3.71, "its_metals": {"kept": "none", "lost": "In2Zn2", "gained": "InZn2"}, "saddles_on_the_way": 1, "film's_change": {"furthest_move": "F by 3.71 Å", "move_over_0.5_Å": "1 F, 6 O and 1 In", "bonds_broken": "1 In–O and 3 Zn–O", "bonds_made": "1 In–O and 5 Zn–O"}, "saddle": {"its_unstable_mode_moves_most": "F", "its_anions": [{"atom": "F", "its_metals_(and_how_many_O_each_has)": "Zn at 1.96 Å (3 O), Zn at 1.98 Å (3 O), Zn at 2.06 Å (4 O)", "Bader_charge_e": -0.79}], "atoms_within_3.5_Å_of_the_moving_F_xyz": "F 0.00 0.00 0.00; Zn 1.09 0.95 1.32; Zn -1.58 -0.13 -1.18; Zn 1.49 -1.08 -0.92; O -2.39 -0.18 0.58; O 2.46 0.09 0.38; O -0.56 -1.58 -1.95; O 1.15 1.99 -1.48; Zn -1.84 1.18 1.87; O -0.14 0.72 2.84; Zn 0.09 3.13 -0.41; O -1.55 2.72 0.62; O 1.72 -0.52 -2.75; O -0.30 -3.36 0.47; O 1.13 2.98 1.35", "imaginary_wavenumber_cm⁻¹": 78}, "end": {"it_is": "a fluoride ion", "its_anions": [{"atom": "F", "its_metals_(and_how_many_O_each_has)": "Zn at 1.94 Å (3 O), Zn at 2.08 Å (4 O), In at 2.26 Å (5 O)", "Bader_charge_e": -0.8}]}, "end_over_the_start_eV": {"r²SCAN": 0.35, "HSE06": 0.19, "DD-PBE0": 0.19, "HISS": -0.03, "HSE06, relaxed": 0.2}, "barrier_eV": {"r²SCAN": 0.92, "HSE06": 0.78, "DD-PBE0": 0.78, "HISS": 0.61, "HSE06, relaxed": 0.79}, "barrier's_range_across_methods": {"eV": 0.31, "percent_of_their_mean": 40}, "zero-point_change_eV": 0.05, "rates": {"100 °C": {"prefactor_THz": 0.57, "log10_of_the_rate_per_second": {"r²SCAN": -0.7, "HSE06": 1.2, "DD-PBE0": 1.2, "HISS": 3.5, "HSE06, relaxed": 1.1}, "range_in_decades": 4.2}, "250 °C": {"prefactor_THz": 0.76, "log10_of_the_rate_per_second": {"r²SCAN": 3.0, "HSE06": 4.3, "DD-PBE0": 4.4, "HISS": 6.0, "HSE06, relaxed": 4.3}, "range_in_decades": 3.0}, "400 °C": {"prefactor_THz": 0.86, "log10_of_the_rate_per_second": {"r²SCAN": 5.0, "HSE06": 6.1, "DD-PBE0": 6.1, "HISS": 7.3, "HSE06, relaxed": 6.0}, "range_in_decades": 2.3}}}], "barriers_of_the_other_hops_that_were_found,_in_r²SCAN_at_the_lower_cutoff_eV": [1.1, 1.53, 1.94], "notes": ["r²SCAN's search also met a minimum 0.15 eV under the start, with the defect 4.0 Å away and 4 of the atoms moved by over 0.5 Å."]}], "note_on_the_runs": "A run of rough relaxations has up to four, with the time of all and the steps of the longest.", "run_times": ["rough r²SCAN relaxations of a search, in our DFT code, 6 runs (154 atoms): 163 to 1,302 s each on 4 vCPUs (AMD EPYC, Intel Xeon).", "rough r²SCAN bands, with their saddles and descents, in our DFT code, 26 runs (154 atoms): 507 to 6,285 s each on 4 vCPUs (AMD EPYC, Intel Xeon).", "r²SCAN saddle search and single point, in our DFT code, 2 runs (154 atoms): 258 to 320 s each on 8 vCPUs (AMD EPYC, Intel Xeon).", "single points in HSE06, DD-PBE0, HISS, with the search for lower states, in our DFT code, 4 runs (154 atoms): 36 to 46 s each on one H100.", "HSE06 saddle search and single point, in our DFT code, 2 runs (154 atoms): 25 s each on one H100.", "r²SCAN relaxation and single point, in our DFT code, 2 runs (154 atoms): 218 to 266 s each on 8 vCPUs (AMD EPYC, Intel Xeon).", "HSE06 relaxation and single point, in our DFT code, 2 runs (154 atoms): 20 s each on one H100.", "the whole cell's rough r²SCAN force constants, by finite differences, in our DFT code, 3 runs (154 atoms): 151 to 163 s each on one H100."]}